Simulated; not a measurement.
{"title": "Diffusion of S through ZrN, as an interstitial", "series": ["Light impurities in ZrN, between the sites", "S in conducting nitrides, between the sites"], "method": "Plane-wave PAW DFT in VASP 6.6.1, in a neutral periodic cell of the ideal crystal, of fixed size, with no spin–orbit coupling. The supercells have no spin, though PBEsol tested the guest's main structures for a moment. The learned potentials PET-OMat-S 1.0 and PET-MAD-S 1.6 proposed structures and shaped the optimiser's steps, and give none of the values. r²SCAN relaxed them with quicker settings: a coarse 2×2×2 k-mesh, a smearing of 0.2 eV, a cutoff of 400 eV, and softer PAW datasets, some with fewer semicore shells. Those also gave the guest's force constants, by central differences with the host held still. Its final energies are single points at 500 eV, with the recommended or harder datasets, on a 6×6×6 mesh in the coarse mesh's density (Harris's energy), extrapolated from a smearing of 0.1 eV to none. For those each structure was given any symmetry that it had within 0.1 Å, and stretched to those datasets' lattice, which was relaxed at 800 eV. r²SCAN+rVV10, PBEsol and RPBE gave single points at those structures on the coarse mesh, stretched to each one's own lattice (for r²SCAN+rVV10 only to first order, by the pressure), and take r²SCAN's correction for the mesh and its force constants. Each relaxed its own gases and elements.", "search": "Between them the potentials found 26 forms and tried 192 paths. r²SCAN's runs on those that could matter numbered 33 for single points, 3 for relaxations and 3 for searches for saddles. Each new saddle that converged was followed down to its ends. Twenty random cases were searched again, harder and from another seed but with the same potentials. They gave no path that was over 0.02 eV (1%) lower. The guest may push out a host atom that stays near, but the crystal has no other defect. In a real film, grain boundaries are often much faster than the lattice.", "definitions": "A migration barrier is the highest saddle of the lowest path found on which the guest can travel without end in those directions, over its lowest form. Directions are on the conventional cell's three axes. The diffusivity is a lone interstitial's, from harmonic transition-state theory for each hop found, summed over the crystal's network of them. It counts only the guest's own vibrations, and leaves out the host's, tunnelling, recrossing, expansion, melting and changes of phase. The theory fails where a barrier is under a few kT, and an error of 0.1 eV is 0.75 decades at 400 °C. The activation energy and D₀ are those of the tangent to ln D against 1/kT. The permeability is the interstitials' steady flux times a film's thickness, with 1 bar of each named gas on one side and no guest on the other. It assumes a dilute solution, surfaces in equilibrium with the gases, and that no compound of the guest forms, so under a reactive gas it's only a coefficient, to be scaled down to the guest's real activity. A relaxation volume is the defect's swelling of the crystal at a fixed shape: the rise in the cell's pressure times its volume, over the bulk modulus for an even scaling of the perfect crystal. A free crystal's can differ much where the crystal is anisotropic or its atoms shift under pressure, and a small one even in sign. The strain energy is roughly what the even swelling would release, and hasn't been taken off.", "known_errors": "We found no sound measurement for this sort of guest and host, so these values are unchecked. In tests, a still finer mesh moved barriers by up to 0.04 eV (3%) in eight cases, harder datasets at 600 eV by up to 0.01 eV (1%) in six, and a self-consistent density by as much in five. The fine mesh's own correction can be 0.2 eV (about 10%), so the path that the coarse one chose may not be quite the lowest. The cell's size wasn't tested. Relaxation volumes come from the coarse mesh, and were up to 12% off for five interstitials, and probably about 20% for copper's vacancy, though one doubtful test gave 50%. A hop that seemed to lie well under the highest had only one single point, which can miss its top.", "doubts": ["Some of these results are doubtful; see the notes after them."], "host": {"name": "ZrN", "structure": "rock salt", "space_group": "Fm-3m (225)", "r²SCAN lattice constants, Å": [4.586, 4.586, 4.586], "r²SCAN bulk modulus, under a uniform stretch with no relaxation, GPa": 263, "supercell": "128 sites, about 13 Å or more from their images", "formation energy, eV per atom": {"r²SCAN": -1.94, "r²SCAN+rVV10": -2.03, "PBEsol": -1.94, "RPBE": -1.55}, "r²SCAN mean Bader charges, e": {"Zr": 1.96, "N": -1.96}}, "traps": "In r²SCAN, the N vacancy binds this guest by 5.97 eV. In r²SCAN, the Zr vacancy binds this guest by 1.82 eV. With vacancies in equilibrium, r²SCAN has at most about 10^-17 of the guests as interstitials at 400 °C. So a measured diffusivity would be that much lower, unless the guest moves faster with vacancies, which wasn't calculated. Such traps lower the effective diffusivity, but not the steady permeation by interstitials.", "values": {"migration barrier in all three dimensions, eV": {"static": {"r²SCAN": 3.41, "r²SCAN+rVV10": 3.45, "PBEsol": 3.3, "RPBE": 3.05}, "with zero-point energies": {"r²SCAN": 3.4, "r²SCAN+rVV10": 3.44, "PBEsol": 3.28, "RPBE": 3.03}}, "agreement": "r²SCAN, r²SCAN+rVV10, PBEsol and RPBE put the lowest static barrier from 3.05 to 3.45 eV, a spread of 12% of r²SCAN's value.", "diffusivity": {"log₁₀ D, with D in m²/s": {"100 °C": {"r²SCAN": -53.5, "r²SCAN+rVV10": -54.1, "PBEsol": -52.0, "RPBE": -48.6}, "400 °C": {"r²SCAN": -33.0, "r²SCAN+rVV10": -33.3, "PBEsol": -32.1, "RPBE": -30.3}, "800 °C": {"r²SCAN": -23.5, "r²SCAN+rVV10": -23.7, "PBEsol": -22.9, "RPBE": -21.8}}, "activation energy at 400 °C, eV": {"r²SCAN": 3.41, "r²SCAN+rVV10": 3.45, "PBEsol": 3.3, "RPBE": 3.05}, "log₁₀ D₀ at 400 °C, with D₀ in m²/s": {"r²SCAN": -7.4, "r²SCAN+rVV10": -7.4, "PBEsol": -7.4, "RPBE": -7.4}}, "log₁₀ of the permeability, in atoms m⁻¹ s⁻¹": {"under S₂": {"100 °C": {"r²SCAN": -89.5, "r²SCAN+rVV10": -88.7, "PBEsol": -90.4, "RPBE": -87.4}, "400 °C": {"r²SCAN": -41.9, "r²SCAN+rVV10": -41.5, "PBEsol": -42.4, "RPBE": -40.7}, "800 °C": {"r²SCAN": -19.8, "r²SCAN+rVV10": -19.5, "PBEsol": -20.1, "RPBE": -19.1}}, "under H₂S and H₂": {"100 °C": {"r²SCAN": -97.4, "r²SCAN+rVV10": -96.6, "PBEsol": -100.3, "RPBE": -94.7}, "400 °C": {"r²SCAN": -45.2, "r²SCAN+rVV10": -44.8, "PBEsol": -46.9, "RPBE": -43.8}, "800 °C": {"r²SCAN": -20.9, "r²SCAN+rVV10": -20.7, "PBEsol": -22.0, "RPBE": -20.0}}}}, "the lowest form, in r²SCAN": {"form": "The guest is on a site of N, 0.02 Å from its centre. An atom of N (3.8 Å from the guest) lies off the sites, or shares one.", "guest's nearest atoms' distances, Å": {"Zr": [2.46, 2.47, 2.47, 2.47, 2.48, 2.48]}, "guest's Bader charge, e": -1.56, "guest's Bader volume, Å³": 18.1, "quanta of the guest's vibrations, meV": [51, 51, 52], "relaxation volume, Å³": 24.0, "strain energy of the fixed cell, eV": 0.31, "atoms around the guest (x y z from it, Å)": "Zr -0.05 0.05 -2.45; Zr -2.47 0.01 0.01; Zr -0.01 2.47 0.01; Zr -0.02 -2.47 0.05; Zr -0.02 0.02 2.47; Zr 2.47 0.02 0.05; N 2.30 -2.30 0.00; N -0.19 -2.48 -2.11; N 2.48 0.19 -2.11; N 2.29 0.00 2.33; N 0.00 -2.29 2.33; N -2.32 0.01 -2.31; N -0.01 2.32 -2.31; N -0.01 2.31 2.32; N -2.31 0.01 2.32; N 2.31 2.33 0.02; N -2.33 -2.31 0.02; N -2.32 2.32 0.01"}, "the highest saddle for travel in all three dimensions, in r²SCAN": {"on a hop in which": "the guest moves 1.71 Å and an atom of N moves 1.68 Å", "form": "The guest lies 1.34 Å from the nearest site, which is one of N. Site with no atom of its own within 0.7 Å: N (1.3 Å from the guest). An atom of N (2.2 Å from the guest) lies off the sites, or shares one.", "guest's nearest atoms' distances, Å": {"N": [2.24, 2.54, 2.54, 2.54], "Zr": [2.27, 2.27, 2.27, 2.48]}, "guest's Bader charge, e": -1.04, "guest's Bader volume, Å³": 14.9, "quanta of the guest's vibrations across the path, meV": [63, 63], "relaxation volume, Å³": 27.7, "strain energy of the fixed cell, eV": 0.41, "atoms around the guest (x y z from it, Å)": "N -1.29 -1.29 -1.29; Zr -0.93 -0.93 1.85; Zr -0.93 1.85 -0.93; Zr 1.85 -0.93 -0.93; Zr 1.43 1.43 1.43; N -0.90 1.68 1.68; N 1.68 -0.90 1.68; N 1.68 1.68 -0.90; Zr -3.16 -0.76 -0.76; Zr -0.76 -3.16 -0.76; Zr -0.76 -0.76 -3.16"}, "path": {"about": "These hops can be repeated without end, with any steps between forms that differ by under 0.35 Å, which are taken to have no barrier and aren't listed. Energies here are r²SCAN's with the quicker settings, which can be 0.1 eV or more off, over form A, which is the lowest. A form with no energy wasn't fully relaxed in DFT, and its shape may be a learned potential's.", "forms": {"A": {"energy, eV": 0.0, "form": "The guest is on a site of N, 0.02 Å from its centre. An atom of N (3.8 Å from the guest) lies off the sites, or shares one.", "guest's nearest atoms' distances, Å": {"Zr": [2.46, 2.47, 2.47, 2.47, 2.48, 2.48]}}, "B": {"energy, eV": null, "form": "The guest is on a site of N, 0.02 Å from its centre. Site with no atom of its own within 0.7 Å: N (3.2 Å from the guest). An atom of N (2.9 Å from the guest) lies off the sites, or shares one. An atom of N (3.6 Å from the guest) lies off the sites, or shares one.", "guest's nearest atoms' distances, Å": {"Zr": [2.47, 2.48, 2.48, 2.49, 2.49, 2.49], "N": [2.94]}}, "C": {"energy, eV": null, "form": "The guest is on a site of N, 0.03 Å from its centre. Site with no atom of its own within 0.7 Å: N (3.3 Å from the guest). An atom of N (2.5 Å from the guest) lies off the sites, or shares one. An atom of N (3.9 Å from the guest) lies off the sites, or shares one.", "guest's nearest atoms' distances, Å": {"Zr": [2.47, 2.47, 2.47, 2.47, 2.54, 2.54], "N": [2.5]}}, "D": {"energy, eV": 0.33, "form": "The guest is on a site of N, 0.27 Å from its centre. An atom of N (2.3 Å from the guest) lies off the sites, or shares one.", "guest's nearest atoms' distances, Å": {"N": [2.31], "Zr": [2.39, 2.39, 2.39, 2.56, 2.56, 2.56]}}, "E": {"energy, eV": null, "form": "The guest lies 1.97 Å from the nearest site, which is one of Zr.", "guest's nearest atoms' distances, Å": {"Zr": [2.28, 2.28, 2.28, 2.29], "N": [2.34, 2.34, 2.34, 2.35]}}}, "hops": [{"from": "A", "to": "B", "top, eV": null, "note": "No saddle was shown to join these forms. The path is a learned potential's or a straight one, which DFT checked only by single points."}, {"from": "B", "to": "C", "top, eV": null, "note": "No saddle was shown to join these forms. The path is a learned potential's or a straight one, which DFT checked only by single points."}, {"from": "C", "to": "D", "top, eV": null, "note": "No saddle was shown to join these forms. The path is a learned potential's or a straight one, which DFT checked only by single points."}, {"from": "D", "to": "E", "in which": "the guest moves 1.71 Å and an atom of N moves 1.68 Å", "top, eV": 3.4}, {"from": "E", "to": "D", "in which": "the guest moves 1.71 Å and an atom of N moves 1.68 Å", "top, eV": 3.4}, {"from": "D", "to": "C", "top, eV": null, "note": "No saddle was shown to join these forms. The path is a learned potential's or a straight one, which DFT checked only by single points."}, {"from": "C", "to": "B", "top, eV": null, "note": "No saddle was shown to join these forms. The path is a learned potential's or a straight one, which DFT checked only by single points."}, {"from": "B", "to": "A", "top, eV": null, "note": "No saddle was shown to join these forms. The path is a learned potential's or a straight one, which DFT checked only by single points."}]}, "notes_on_the_results": {"doubts": ["In the lowest interstitial at least one of the host's atoms has left its own site, which may take a high barrier. The values assume that such an atom stays near, though it may go off altogether and leave the guest with a vacancy. By the quicker settings, the guest in the undisturbed crystal lies about 3.1 eV higher, and would have a higher solution energy, a stronger binding to vacancies and perhaps a lower barrier, by up to that much.", "The fixed cell holds 0.31 eV of strain with the lowest interstitial, and in a larger one its energy would probably be lower by half of that or more.", "The fixed cell holds 0.41 eV of strain with the highest saddle, and in a larger one its energy would probably be lower by half of that or more.", "So high a barrier has many rival paths, and may be too high."]}, "run_times": ["a perfect crystal, relaxed in r²SCAN in VASP, 3 runs (2 atoms): 53 to 218 s each on 32 vCPUs (AMD EPYC).", "a perfect crystal, relaxed in PBEsol in VASP, 2 runs (2 atoms): 59 to 96 s each on 32 vCPUs (AMD EPYC).", "a perfect crystal, relaxed in RPBE in VASP, 2 runs (2 atoms): 71 to 82 s each on 32 vCPUs (AMD EPYC).", "a perfect crystal, relaxed in r²SCAN+rVV10 in VASP, 2 runs (2 atoms): 97 to 293 s each on 32 vCPUs (AMD EPYC, Intel Xeon).", "a reference gas, relaxed in r²SCAN in VASP, with its vibrations, 4 runs (2 to 3 atoms): 197 to 384 s each on 16 vCPUs (AMD EPYC).", "a reference gas, relaxed in PBEsol in VASP, with its vibrations, 4 runs (2 to 3 atoms): 131 to 232 s each on 16 vCPUs (AMD EPYC).", "a reference gas, relaxed in RPBE in VASP, with its vibrations, 4 runs (2 to 3 atoms): 90 to 222 s each on 16 vCPUs (AMD EPYC, Intel Xeon).", "a reference gas, relaxed in r²SCAN+rVV10 in VASP, with its vibrations, 4 runs (2 to 3 atoms): 550 to 1,448 s each on 16 vCPUs (AMD EPYC, Intel Xeon).", "single points in r²SCAN and r²SCAN+rVV10 in VASP, with Bader charges by critic2, and r²SCAN's levels on the fine mesh, 3 runs (128 to 129 atoms): 5,369 to 13,610 s each on 32 vCPUs (AMD EPYC, Intel Xeon).", "a PBEsol single point in VASP, on the coarse mesh, 3 runs (128 to 129 atoms): 993 to 1,195 s each on 16 vCPUs (AMD EPYC, Intel Xeon).", "a RPBE single point in VASP, on the coarse mesh, 3 runs (128 to 129 atoms): 791 to 1,555 s each on 16 vCPUs (AMD EPYC, Intel Xeon).", "a search for forms and paths with the learned potential PET-OMat-S 1.0, which only proposes structures (129 atoms): 1,918 s on 8 vCPUs (AMD EPYC).", "a search for forms and paths with the learned potential PET-MAD-S 1.6, which only proposes structures (129 atoms): 8,389 s on 8 vCPUs (AMD EPYC).", "the choice of the next runs, with any further paths from the learned potential PET-OMat-S 1.0, 8 runs: 3 to 14 s each on 4 vCPUs (AMD EPYC, Intel Xeon).", "a r²SCAN single point in VASP, to screen a proposed structure, 33 runs (129 atoms): 736 to 1,642 s each on 16 vCPUs (AMD EPYC, Intel Xeon).", "a r²SCAN relaxation in VASP, with the guest's force constants, 3 runs (129 atoms): 3,080 to 4,171 s each on 32 vCPUs (AMD EPYC, Intel Xeon).", "a r²SCAN search for a saddle in VASP, with the guest's force constants and a descent to its ends, 2 runs (129 atoms): 4,916 to 5,111 s each on 32 vCPUs (AMD EPYC).", "a r²SCAN search for a saddle in VASP, from an elastic band, with the guest's force constants and a descent to its ends (129 atoms): 14,124 s on 32 vCPUs (AMD EPYC).", "PBEsol single points in VASP, with and without spin, 2 runs (129 atoms): 2,989 to 3,716 s each on 16 vCPUs (AMD EPYC)."]}